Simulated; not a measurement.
{"material": "amorphous Si₁₆Te₈₄", "family": "chalcogenide glasses", "design": {"Ge": 0, "As": 0, "Sb": 0, "Si": 16, "Ga": 0, "chalcogens": {"Te": 100}}, "nominal_atomic_percent": {"Si": 16, "Te": 84.0}, "method": "One small cell of this glass, which a learned potential quenched from the melt. r²SCAN-D3 in the DFT code relaxed the atoms without spin, in a cell whose volume the potential had set, and HSE06 was run on the result. A gap lies between a cell's highest filled and lowest empty levels at Γ. The gap without tail states leaves about four orbitals per hundred atoms out of each band. The formation energy is from the elements' crystals, with no correction. The quench is many orders of magnitude faster than any real melt's, and the glass has no hydrogen or pores, so a deposited film may be denser or lighter. This composition may crystallise or unmix when it is really melted. In tests r²SCAN-D3 lowered the potential's resting cells by 20 to 75 meV/atom, so the potential's structures are approximate.", "check_against_measurements": "None of these values has been checked against measurements.", "atoms_in_the_cell": {"Si": 13, "Te": 68}, "shows_crystalline_order": false, "formation_energy_ev_per_atom": 0.063, "r2scan_gap_ev": 0.434, "r2scan_gap_without_tail_states_ev": 1.025, "hse06_gap_ev": 0.626, "hse06_gap_without_tail_states_ev": 1.371, "relaxation": {"converged": true, "steps": 21, "energy_change_ev": -3.329, "largest_force_left_ev_per_angstrom": 0.055}, "structure_from_the_learned_potential": {"cubic_cell_side_angstrom": 14.354, "positions_angstrom": {"Si": [[2.522, 10.204, 11.497], [12.365, 7.799, 7.238], [7.659, 5.27, 0.752], [4.5, 7.177, 5.047], [1.762, 3.804, 13.472], [13.369, 1.141, 7.182], [1.44, 13.783, 2.734], [5.55, 2.473, 13.744], [8.086, 13.456, 8.222], [2.983, 6.605, 11.274], [5.6, 7.063, 8.349], [6.027, 8.357, 2.369], [13.428, 13.326, 8.162]], "Te": [[1.203, 8.257, 10.583], [12.221, 3.863, 14.039], [7.256, 2.685, 4.646], [6.69, 7.513, 0.081], [6.949, 7.057, 4.341], [0.376, 13.504, 0.443], [3.808, 12.303, 0.012], [8.849, 4.214, 13.11], [4.095, 0.326, 8.956], [8.886, 0.719, 1.159], [12.632, 9.215, 3.579], [10.719, 8.335, 5.399], [6.66, 1.217, 8.402], [5.774, 3.751, 1.564], [3.555, 8.099, 2.903], [13.56, 6.826, 2.567], [0.298, 3.378, 1.121], [0.004, 5.433, 4.953], [2.83, 6.09, 13.753], [9.517, 5.789, 2.385], [3.204, 1.738, 13.141], [13.229, 9.923, 14.271], [3.207, 9.635, 13.864], [5.414, 12.998, 5.631], [11.533, 11.066, 12.446], [12.554, 1.467, 4.827], [9.023, 1.01, 11.238], [8.852, 12.692, 10.495], [1.804, 11.36, 5.632], [12.352, 9.529, 9.079], [12.292, 13.992, 1.585], [5.369, 7.407, 10.859], [2.477, 4.564, 9.891], [12.801, 14.263, 10.457], [0.429, 7.636, 6.542], [0.219, 4.026, 11.478], [3.597, 4.896, 5.569], [11.652, 5.599, 8.254], [12.517, 7.264, 13.995], [1.151, 2.468, 7.323], [4.724, 13.303, 11.336], [9.009, 2.819, 6.815], [7.148, 0.037, 3.873], [6.598, 0.161, 14.061], [3.066, 1.007, 5.87], [12.009, 2.221, 9.064], [9.121, 7.464, 11.516], [11.786, 6.912, 11.093], [11.605, 11.747, 7.353], [9.064, 11.106, 13.703], [4.138, 8.681, 7.059], [7.152, 11.403, 7.136], [2.265, 1.769, 3.24], [11.005, 3.473, 2.217], [6.428, 3.78, 11.799], [4.501, 10.835, 10.031], [0.887, 12.129, 11.435], [11.395, 4.143, 5.659], [1.237, 12.041, 8.473], [8.502, 9.436, 9.577], [5.256, 4.593, 7.79], [8.033, 7.434, 7.683], [10.848, 0.482, 13.459], [14.153, 13.015, 4.552], [3.32, 12.089, 2.813], [9.994, 14.241, 6.749], [6.712, 10.791, 2.573], [9.39, 10.292, 1.966]]}}, "structure_relaxed_by_dft": {"cubic_cell_side_angstrom": 14.354, "positions_angstrom": {"Si": [[1.834, 9.953, 11.772], [12.131, 7.632, 7.317], [7.498, 5.401, 0.599], [4.404, 7.178, 5.186], [1.786, 3.718, 13.68], [13.627, 0.97, 6.785], [1.698, 13.998, 2.376], [5.582, 2.434, 13.814], [8.243, 13.434, 8.268], [2.904, 6.352, 11.348], [5.484, 7.284, 8.496], [5.993, 8.23, 2.633], [13.694, 13.188, 7.808]], "Te": [[1.04, 7.856, 10.603], [12.369, 4.626, 13.998], [7.398, 2.482, 4.396], [6.526, 7.702, 0.214], [6.767, 6.586, 4.42], [0.507, 13.749, 0.181], [3.972, 11.738, 14.196], [8.518, 4.393, 12.899], [4.175, 13.77, 8.325], [9.098, 0.971, 0.834], [13.088, 9.107, 3.943], [10.837, 8.066, 5.179], [6.577, 0.918, 8.732], [5.774, 3.817, 1.589], [3.485, 8.143, 3.067], [13.951, 6.929, 2.514], [0.197, 3.527, 1.305], [14.323, 5.274, 4.964], [2.915, 5.957, 13.86], [9.424, 6.3, 1.936], [3.207, 1.607, 13.627], [12.466, 10.416, 0.905], [2.267, 9.531, 14.234], [5.689, 12.946, 5.561], [11.427, 11.189, 12.84], [12.583, 1.538, 4.538], [9.435, 1.169, 11.006], [9.303, 12.749, 10.461], [1.995, 11.326, 5.296], [12.046, 9.61, 8.919], [12.472, 13.793, 1.558], [5.133, 7.52, 11.005], [2.686, 4.155, 10.095], [13.537, 14.269, 10.094], [0.242, 7.163, 6.91], [0.379, 3.652, 11.579], [3.279, 5.061, 5.94], [11.19, 5.658, 8.557], [12.626, 7.634, 14.139], [1.348, 2.247, 7.211], [3.605, 13.491, 11.034], [9.021, 2.556, 6.745], [7.454, 14.21, 3.756], [6.834, 0.218, 13.856], [3.269, 1.122, 5.543], [12.659, 2.274, 8.722], [9.038, 7.942, 11.878], [11.508, 7.153, 11.003], [11.949, 11.6, 6.848], [8.818, 11.296, 14.002], [4.113, 8.845, 7.079], [7.425, 11.381, 7.081], [2.541, 1.997, 2.959], [11.073, 4.118, 2.092], [6.035, 3.842, 11.788], [4.131, 10.762, 10.902], [14.289, 11.497, 11.43], [11.416, 3.869, 5.683], [1.505, 11.882, 7.971], [8.043, 9.764, 10.008], [5.392, 4.84, 7.754], [7.931, 7.695, 8.137], [11.079, 0.857, 13.155], [14.349, 12.949, 3.983], [3.728, 12.482, 2.498], [10.083, 14.314, 6.744], [6.894, 10.518, 3.049], [9.591, 10.289, 2.097]]}}, "run_times": ["a learned potential's quench at 0.5 K/ps in LAMMPS, 4 melts to a run, 4 runs (400 atoms): 4,184 to 6,416 s each on 4 vCPUs (AMD EPYC).", "a learned potential's quench of 6 small cells in LAMMPS (81 atoms): 201 s on 4 vCPUs (AMD EPYC).", "r²SCAN-D3 relaxation, 6 runs (81 atoms): 338 to 1,025 s each on 16 vCPUs (AMD EPYC, Intel Xeon).", "r²SCAN-D3 single point, 6 runs (81 atoms): 10 to 18 s each on 16 vCPUs (AMD EPYC, Intel Xeon).", "HSE06 single point, 6 runs (81 atoms): 44 to 83 s each on 16 vCPUs (AMD EPYC, Intel Xeon)."]}